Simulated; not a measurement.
{"subject": "a clean grain boundary", "material": "NiAl (CsCl type)", "boundary": "Σ11 (113)[1-10] symmetric tilt boundary", "method": "Plane-wave PAW DFT in our DFT code, at 0 K, without vibrations or spin–orbit coupling. The cell is a periodic bicrystal of 56 atoms, with two equivalent boundaries about 12 Å apart. r²SCAN relaxed its atoms (to 0.01 eV/Å, from a shaken start in place of the program's test for saddles) and its third vector, with the other two held at r²SCAN's bulk lattice. The boundary's energy is the bicrystal's excess over the perfect crystal, on the same k-points in the plane. The work of separation is the energy to part one boundary into two faces in 2 times its repeat, so it has no plastic work and no larger reconstruction. The faces are as the cut leaves them, and may keep part of the boundary. They may also be rough, or rebuild within that repeat as they relax. r²SCAN relaxed the faces on a coarser mesh, and their energy is on one as fine as the bicrystal's. Wherever its k-points in the plane aren't the bicrystal's, the work counts from a further single point of the bicrystal on them. The values in PBEsol and RPBE are single points on r²SCAN's structures, scaled evenly to each method's own bulk volume. The bicrystal's mesh has 128 k-points, a Gaussian smearing of 0.15 eV is extrapolated to none, and the smooth cutoff's middle is 480 eV in r²SCAN, 450 eV in PBEsol and 450 eV in RPBE. The search for lower electronic states was on for these energies.", "search": "Potentials only proposed the structures. 634 trials, many with annealing, varied the grains' slide and the boundary's number of atoms, in repeats of up to 2 coincidence cells, at the crystal's own composition. Most ran on the learned potential NEP89, and the learned potential PET-MAD ranked the best. The first two searches, which were independent, ended on the same energy. r²SCAN relaxed 4 candidates, and this is the lowest that ended soundly, or the simplest within 0.003 J/m² plus 0.7% of it. The cut is the weakest that the potential found in 599 trials, in the boundary's own repeat and a larger one. It tried flat and wavy cuts, and others from annealing which side each atom goes to, on a fitted count of broken bonds.", "lab_check": "Our energies of conducting compounds' boundaries have no lab check, as we found no usable measurement.", "our_tests": "These are of samples from all our crystals. Of 62 boundaries searched again, about three times as long and from other seeds, 4 fell by 3 to 5% in energy and no other by over 1%. In 30, grains 1.7 times as thick changed the energy by 1.3% on average (at most 6.5%), and the excess volume by 0.03 Å (10% of its mean). Relaxing 13 again, with no symmetry and the program's own tolerances and test for saddles, left 12 within 0.5%, while one grain of the other transformed. On six, VASP's r²SCAN was within 3% of our DFT code's in the work of separation, and in the energy within 4%, or 0.003 J/m² for a twin of 0.02.", "doubts": ["Its work of separation is an upper bound, as a larger repeat or a further search may find a weaker cut."], "geometry": {"relation": "The upper grain is the lower one turned by 180° about the boundary's normal.", "disorientation_deg": 50.5, "lower_grain's_directions": {"x": "[1-10]", "y": "[33-2]"}, "r²SCAN_lattice_constants_A": [2.864, 2.864, 2.864], "in_series": ["symmetric tilt about [1-10], at 50.5° (the tilt angle, which is 0° on (001))", "symmetric tilt about [11-2], at 63.0° (the tilt angle, which is 0° on (1-10))", "the misorientation of the (113) twin, on other planes through [1-10], at 0° (the plane's inclination to (113))"]}, "boundary_energy_J_m2": {"r²SCAN": 1.142, "PBEsol": 1.076, "RPBE": 0.952}, "work_of_separation_J_m2": {"r²SCAN": 3.44, "PBEsol": 3.58, "RPBE": 2.79}, "agreement": "The methods agree on the sign of the boundary's energy, and span 17% of r²SCAN's value. The methods agree on the sign of the work of separation, and span 23% of r²SCAN's value.", "r²SCAN_plain_faces": {"about": "r²SCAN relaxed the perfect crystal's slab, 14 Å thick or more and in its smallest repeat, at the flat cut on this plane that the potential found weakest. Where the grains' planes differ, it's the mean of their two slabs. The work to those faces is the work of that cleaving less the boundary's energy.", "work_of_cleaving_the_perfect_crystal_J_m2": 4.7, "work_of_separation_to_those_faces_J_m2": 3.55}, "r²SCAN_form": {"about": "A bond joins unlike atoms within 3.1 Å, so any between like atoms go uncounted. An atom is disturbed if its nearest shells, of twelve or more atoms, lie, as a root mean square, over a tenth of the shortest bond from their places in either grain. A hole's radius is the distance from its middle to the nearest nucleus. Counts are for one boundary.", "excess_volume_A3_per_A2": 0.3, "repeat_in_coincidence_cells": 1, "repeat's_area_A2": 27.2, "the_boundary's_plane_is": "no mirror or glide plane", "disturbed_atoms_per_nm2": 40.4, "net_bonds_missing_per_nm2": 7.4, "bonds_cut_in_separation_per_nm2": 36.8, "shortest_distances_A": {"bicrystal": {"Al–Al": 2.63, "Al–Ni": 2.3, "Ni–Ni": 2.44}, "bulk": {"Al–Al": 2.86, "Al–Ni": 2.48, "Ni–Ni": 2.86}}, "roomiest_hole's_radius_A": {"bicrystal": 2.04, "bulk": 1.6}}, "r²SCAN_sites": {"about": "The 12 most disturbed of the boundary's unlike sites, and then the bulk's.", "columns": ["element", "height_over_the_boundary_A", "in_each_repeat", "bonds", "shortest_bond_A", "mean_bond_A", "voronoi_volume_A3", "bader_charge_e"], "rows": [["Al", -0.2, 1, 7, 2.3, 2.39, 11.2, 1.78], ["Ni", -0.25, 1, 8, 2.41, 2.52, 12.5, -1.98], ["Al", -0.22, 1, 9, 2.45, 2.75, 14.9, 1.64], ["Ni", 1.05, 1, 7, 2.31, 2.44, 11.4, -2.19], ["Al", 1.16, 1, 7, 2.43, 2.5, 12.9, 1.77], ["Al", -1.6, 1, 7, 2.42, 2.48, 12.7, 1.78], ["Ni", 1.72, 1, 8, 2.35, 2.57, 12.4, -1.65], ["Ni", -2.18, 1, 8, 2.3, 2.55, 12.3, -1.88], ["Ni", -1.37, 1, 7, 2.38, 2.48, 11.9, -1.64], ["Ni", 2.24, 1, 8, 2.42, 2.55, 12.5, -1.59], ["Ni", -2.73, 1, 8, 2.42, 2.54, 12.3, -1.58], ["Al", 3.05, 1, 8, 2.31, 2.44, 11.5, 1.96], ["Ni", "bulk", null, 8, 2.48, 2.48, 11.7, -1.94], ["Al", "bulk", null, 8, 2.48, 2.48, 11.7, 1.94]]}, "r²SCAN_other_forms": [{"repeat_in_coincidence_cells": 2, "boundary_energy_J_m2": 1.315, "excess_volume_A3_per_A2": 0.36}, {"repeat_in_coincidence_cells": 1, "boundary_energy_J_m2": 1.397, "excess_volume_A3_per_A2": 0.46}], "r²SCAN_structure": {"about": "The relaxed bicrystal, in Cartesian Å. One boundary lies at z = 12.39, and the other at about 0.", "cell": [[4.05, 0.0, 0.0], [2.025, 6.716, 0.0], [0.0, 0.0, 24.777]], "atoms": ["Ni 5.06 6.03 1.05", "Al 5.06 3.52 1.16", "Ni 1.01 1.04 1.72", "Al 3.04 5.23 2.15", "Ni 3.04 2.74 2.24", "Al 3.04 0.46 3.05", "Ni 5.06 4.72 3.40", "Al 1.01 2.28 3.79", "Ni 3.04 6.54 4.30", "Al 3.04 4.04 4.65", "Ni 3.04 1.63 5.17", "Al 5.06 5.89 5.56", "Ni 5.06 3.46 5.97", "Al 1.01 1.03 6.43", "Ni 3.04 5.29 6.83", "Al 3.04 2.87 7.32", "Ni 3.04 0.38 7.70", "Al 5.06 4.64 8.15", "Ni 1.01 2.22 8.60", "Al 3.04 6.48 8.98", "Ni 3.04 4.14 9.66", "Al 3.04 1.66 9.83", "Ni 5.06 5.86 10.21", "Al 5.06 3.45 10.79", "Ni 1.01 1.00 11.02", "Ni 3.04 2.73 12.13", "Al 3.04 5.17 12.17", "Al 3.04 0.31 12.19", "Ni 1.01 0.68 13.43", "Al 1.01 3.20 13.54", "Ni 5.06 5.68 14.11", "Al 3.04 1.49 14.54", "Ni 3.04 3.97 14.63", "Al 3.04 6.25 15.44", "Ni 1.01 1.99 15.79", "Al 5.06 4.43 16.18", "Ni 3.04 0.18 16.69", "Al 3.04 2.67 17.04", "Ni 3.04 5.09 17.56", "Al 1.01 0.83 17.95", "Ni 1.01 3.26 18.36", "Al 5.06 5.69 18.82", "Ni 3.04 1.42 19.22", "Al 3.04 3.85 19.71", "Ni 3.04 6.34 20.09", "Al 1.01 2.08 20.54", "Ni 5.06 4.50 20.98", "Al 3.04 0.23 21.37", "Ni 3.04 2.57 22.05", "Al 3.04 5.06 22.22", "Ni 1.01 0.86 22.60", "Al 1.01 3.26 23.18", "Ni 5.06 5.72 23.41", "Ni 3.04 3.99 24.52", "Al 3.04 1.54 24.56", "Al 3.04 6.40 24.58"]}, "run_times": ["search for the boundary's low forms, on the learned potential NEP89 (in LAMMPS) and the learned potential PET-MAD, 2 runs: 307 to 359 s each on 16 vCPUs (AMD EPYC, Intel Xeon).", "r²SCAN relaxation of the bulk, in our DFT code (2 atoms): 13 s on 16 vCPUs (AMD EPYC).", "r²SCAN relaxation of one form of the boundary, with single points of it and of the perfect crystal, in our DFT code, 4 runs (56 to 116 atoms): 107 to 239 s each on 16 vCPUs (AMD EPYC).", "r²SCAN single points of the bicrystal and the perfect crystal, in our DFT code, 2 runs (56 atoms): 278 to 373 s each on 16 vCPUs (AMD EPYC).", "search for the weakest cut, on the learned potential PET-MAD, 2 runs (56 to 112 atoms): 40 to 63 s each on 16 vCPUs (Intel Xeon).", "r²SCAN relaxation and single point of the cleaved cell, in our DFT code (56 atoms): 365 s on 16 vCPUs (AMD EPYC).", "search for the weakest cut, by annealing on broken bonds and then on the learned potential PET-MAD, 2 runs (56 to 112 atoms): 113 to 149 s each on 16 vCPUs (AMD EPYC).", "r²SCAN relaxation and single point of the cleaved cell, in our DFT code, 2 runs (34 to 112 atoms): 20 to 52 s each on one H100.", "r²SCAN single point of the bicrystal, on the k-points of its wider cleaved cell, in our DFT code (56 atoms): 21 s on one H100.", "PBEsol relaxation of the bulk, in our DFT code (2 atoms): 12 s on 16 vCPUs (AMD EPYC).", "PBEsol single points of the bicrystal and the perfect crystal, in our DFT code (56 atoms): 123 s on 16 vCPUs (AMD EPYC).", "PBEsol single point of the cleaved cell, in our DFT code (112 atoms): 24 s on one H100.", "PBEsol single point of the bicrystal, on the k-points of its wider cleaved cell, in our DFT code (56 atoms): 19 s on one H100.", "RPBE relaxation of the bulk, in our DFT code (2 atoms): 17 s on 16 vCPUs (AMD EPYC).", "RPBE single points of the bicrystal and the perfect crystal, in our DFT code (56 atoms): 167 s on 16 vCPUs (AMD EPYC).", "RPBE single point of the cleaved cell, in our DFT code (112 atoms): 32 s on one H100.", "RPBE single point of the bicrystal, on the k-points of its wider cleaved cell, in our DFT code (56 atoms): 16 s on one H100.", "r²SCAN single points of the bicrystal and the perfect crystal, in our DFT code (116 atoms): 453 s on 32 vCPUs (AMD EPYC).", "search for the perfect crystal's weakest flat cut, on the learned potential PET-MAD (34 atoms): 16 s on 8 vCPUs (AMD EPYC)."]}